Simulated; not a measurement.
{"formula": "V2Pt", "space_group": "Fmmm", "property": "magnetocrystalline anisotropy and orbital moments", "method": {"name": "r²SCAN with spin–orbit coupling, in the projected form, by second variation, summed by tetrahedra", "program": "dft", "known_error": "On 20 ferromagnetic metals in our tests, given their measured structures and orders, it had the measured easy direction for 16 and the anisotropy constant within a factor of two for 10, but another order can reverse its sign. r²SCAN has no unique form for spins that can tilt. On 60 random magnets with small cells, in the DFT code but with smearing, older PAW data and coarser k-meshes, the spin–orbit part in its multicollinear form, which we trust less, differed from the projected form's by a median of 21%, and had the other sign for 6. In the projected form, second variation came within 10% of self-consistent runs for 56 of the 58 of those that had both."}, "notes": ["With so heavy an element, second variation can be a third off a self-consistent result.", "The anisotropy is for 0 K, and includes the dipolar energy. We haven't tested the orbital moments against measurements."], "caution": "The crystal's structure or ground state is in some doubt; see the notes after the results.", "structure": {"cell": {"a": 3.696, "b": 3.829, "c": 11.926}, "sites": [["V", "8i", 0, 0, 0.3349], ["Pt", "4a", 0, 0, 0]], "relaxed_in": "r²SCAN", "starting_structure": "a guess, made by putting other elements into a structure that a learned potential had relaxed, and scaling its cell"}, "values": {"anisotropy_constant_MJ_per_m3": 0.33, "anisotropy_energy_meV_per_magnetic_atom": 0.043, "easy_axis": "b", "hard_axis": "a", "direction_is_clear_of_the_k_point_error": true, "orbital_moments_μB": {"spins along b": {"V": 0.003}, "spins along c": {"V": -0.017}}}, "ground_state": {"method": "r²SCAN", "program": "dft", "energy_above_hull_meV_per_atom": 169, "magnetic_order": "antiferromagnetic", "kind_of_order_is_decided_in_this_method": false}, "notes_on_the_results": {"notes": ["In the calculated order, spins are opposed in all of the V–V pairs at 2.66 Å and in all at 2.74 Å. The real crystal's pattern can be another.", "Spin–orbit coupling is added to the collinear state by second variation. In r²SCAN the spin moments within atomic spheres are V ±0.74 μB.", "The easiest direction is b. Spins along c cost 0.043 meV per magnetic atom more, and along a, the hardest, 0.150. The barrier between the first two is K = 0.327 MJ/m³, to within about 0.110 from the k-points and how they are summed.", "In meV per magnetic atom, the energy along c less that along b is made of +0.0382 from spin–orbit coupling in second variation with smearing, +0.0075 from removing the smearing and −0.0025 from the dipolar fields between the atoms (without a sample's shape). Half the change in each element's spin–orbit energy is V −0.0480, Pt +0.0890. That splits what two elements cause together equally between them, and would add up to the first part if second order were exact.", "Orbital moments are means over a site's atoms, projected on orthogonalised (Löwdin) atomic orbitals, in second variation, and positive where parallel to the atom's spin.", "The dipolar part is summed over the spin density of the run without spin–orbit coupling. It leaves out each atom's field on itself, taking an atom to be all the points that lie nearest to it.", "In its projected form, r²SCAN sees the spin density only along the direction that is being tested, so a tilt of the spins away from that direction has no exchange field.", "The finest k-mesh has 4,800 points. The directions' energies are summed on it by tetrahedra, which have no smearing but converge more slowly with the k-mesh. The density, the spin and orbital moments and the elements' shares have a Gaussian smearing of 0.1 eV. The PAW data and the cutoff, of 627 eV, are the defaults of the DFT code.", "The remaining notes are on the crystal's structure and ground state.", "The crystal's relaxation moved far from the starting structure.", "Another structure of this formula, one built by analogy with a form of Nb₂Pt, in space group P4_2/mnm, lies 67 meV per atom below the crystal.", "The magnetic order is undecided, since the lowest states are too close to rank with confidence. DFT often gives a metal weak moments that the real one lacks, so this one's may not be real."]}, "run_times": {"this_property": ["r²SCAN single point (6 atoms, 600 k-points, spin-polarised): 82 s on 4 vCPUs (Intel Xeon).", "NumPy and SciPy, dipolar sum over the spin density: 6 s on 4 vCPUs (Intel Xeon).", "r²SCAN single point with force-theorem magnetic anisotropy, continued from the converged state (6 atoms, 600 k-points, 4,800-point k-mesh for the non-self-consistent bands, spin-polarised): 9.1 min on 4 vCPUs (Intel Xeon).", "Together these used 42 vCPU-minutes."]}}